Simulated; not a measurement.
{"series": "Adsorption of the disubstituted silanes, SiH2X2, on fluorinated rutile SnO₂(110), with 4.7 terminal F and 4.7 bridging F per nm²", "what_changes": "the group X", "about": "These values are gathered from the members' own records, and the series may have further members that aren't given here. A pair of members is compared in the methods that have both. The methods disagree on it if two put it in opposite orders, each by more than any stated margin, and it's otherwise too close to tell if one is within that margin. Signs are counted likewise. A percentage is null where the mean size is within the margin. Agreement between methods doesn't show that they're right.", "quantities": [{"quantity": "adsorption energy, in eV", "methods_and_checks": ["Plane-wave PAW DFT, with one adsorbate in a periodic slab's cell. A learned potential proposed the poses, r²SCAN+rVV10 relaxed the best, and the other functionals took its lowest structure, which they relaxed again on metals and left as it was elsewhere, so another form may be lower in them. Each value is for the lowest structure found in which the adsorbate stays whole, counted from the clean slab and the free adsorbate, and is negative for binding. A member that reacted in every start, or in effect in its lowest structure, is missing. Reactions weren't searched for and no barrier was calculated, so a member with no remark on a lower product may be only metastable too. Members can also differ in their cell, as each one's coverage shows, and unlike surfaces in their slab's thickness and in how fully they're ended."], "members": [{"member": "SiH2Cl2", "note": "0.8 per nm²; no bond to the surface; the search also met a lower product of a reaction, at -1.73 eV in r²SCAN+rVV10; that product may have a partly filled band, so its energy may depend more than usual on the coverage; its class is unchecked against measurements; its own record has a doubt", "r²SCAN+rVV10": -0.37, "rev-vdW-DF2": -0.3, "RPBE-D3": -0.28, "HSE06-D3": -0.42, "ωB97M-V": -0.39}, {"member": "SiH2(NEt2)2", "note": "0.6 per nm²; no bond to the surface; on a denser k-mesh than usual; this state may have a partly filled band, so its energy may depend more than usual on the coverage; the search also met a lower product of a reaction, at -2.37 eV in r²SCAN+rVV10; that product may have a partly filled band, so its energy may depend more than usual on the coverage; its class is unchecked against measurements; its own record has a doubt", "r²SCAN+rVV10": -1.7, "rev-vdW-DF2": -1.97, "RPBE-D3": -1.91}, {"member": "SiH2(NHtBu)2", "note": "0.6 per nm²; hydrogen-bonded; on a denser k-mesh than usual; this state may have a partly filled band, so its energy may depend more than usual on the coverage; the search also met a lower product of a reaction, at -3.58 eV in r²SCAN+rVV10; that product may have a partly filled band, so its energy may depend more than usual on the coverage; its class is unchecked against measurements; its own record has a doubt", "r²SCAN+rVV10": -1.4, "rev-vdW-DF2": -1.69, "RPBE-D3": -1.62}], "agreement": {"margin": 0.05, "all methods": {"on_each_member's_sign": {"agree": 3, "disagree": 0}, "on_each_pair's_order": {"agree": 3, "disagree": 0}}, "rev-vdW-DF2 against r²SCAN+rVV10": {"on_each_member's_sign": {"agree": 3, "disagree": 0}, "on_each_pair's_order": {"agree": 3, "disagree": 0}, "mean_difference": -0.163, "mean_absolute_difference_as_percent_of_the_mean_size": 18.2, "mean_absolute_difference_in_changes_between_members_as_percent_of_their_mean_size": 27.1}, "RPBE-D3 against r²SCAN+rVV10": {"on_each_member's_sign": {"agree": 3, "disagree": 0}, "on_each_pair's_order": {"agree": 3, "disagree": 0}, "mean_difference": -0.113, "mean_absolute_difference_as_percent_of_the_mean_size": 15.0, "mean_absolute_difference_in_changes_between_members_as_percent_of_their_mean_size": 23.3}}}]}